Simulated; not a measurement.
{"formula": "CmBS3", "space_group": "Pna2_1", "property": "effective masses", "method": {"name": "r²SCAN without spin–orbit coupling or phonons, as the bare bands' conductivity masses, averaged over each edge's carriers at 300 K", "program": "The DFT code and BoltzTraP2 26.3.1", "known_error": "We have no test on magnets or on bands as narrow as its electrons', whose masses depend strongly on the functional, and whose real carriers often hop as small polarons."}, "notes": ["A carrier's mass is the harmonic mean over directions.", "The distance to the next band is the least at one k-point, among the states within 0.1 eV of the edge.", "Spin–orbit coupling splits a degenerate valence top, and can make the holes' density-of-states mass lighter.", "The moments are held in their order, which a real crystal may have lost at 300 K. Another order, even of nearly the same energy, can halve or double a heavy mass.", "In reality an actinide's 5f bands are much changed by spin–orbit coupling and by correlation, which are left out, so the figures for any edge that is made of them are only a rough guide.", "Coordinates of k are in the reciprocal axes of the conventional cell.", "The remaining notes are on the crystal's structure and ground state.", "Nearly all the compounds of Cm from which the hull is built are copies of like elements' compounds, so a missing competing phase is likelier than usual.", "The gap in r²SCAN is typically 20 to 30% too narrow, by our tests.", "r²SCAN can choose the wrong magnetic order, or give one to a crystal that really has none."], "values": {"electron_mass_mₑ": 3.4, "electron_masses_by_direction_mₑ": {"along a": 2.2, "along b": 4.7, "along c": 4.8}, "electron_density_of_states_mass_mₑ": 5.1, "effective_density_of_conduction_states_at_300_K_per_cm3": 2.9e+20, "conduction_bottom_at": "near k = (0.4, 0.29, 0)", "distance_to_the_next_conduction_band_of_its_spin_eV": 0.0, "hole_mass_mₑ": 2.5, "hole_masses_by_direction_mₑ": {"along c": 1.3, "along a": 4.0, "along b": 5.3}, "hole_density_of_states_mass_mₑ": 5.0, "effective_density_of_valence_states_at_300_K_per_cm3": 2.8e+20, "valence_top_at": "zone-boundary point k = (0, 0.5, 0.5)", "distance_to_the_next_valence_band_of_its_spin_eV": 0.0}, "structure": {"cell": {"a": 7.37, "b": 6.11, "c": 8.86}, "sites": [["Cm", "4a", 0.1181, 0.0595, 0], ["B", "4a", 0.1435, 0.5994, 0.1697], ["S", "4a", 0.0045, 0.3854, 0.5082], ["S", "4a", 0.174, 0.8299, 0.298], ["S", "4a", 0.207, 0.865, 0.6987]], "relaxed_in": "r²SCAN", "starting_structure": "a guess, made by putting other elements into another crystal's structure, with its cell estimated from like compounds, by learned potentials and a fit to DFT's volumes"}, "ground_state": {"method": "r²SCAN", "program": "dft", "energy_above_hull_meV_per_atom": 0, "magnetic_order": "antiferromagnetic"}, "notes_on_the_results": {"notes": ["The conduction band comes within 0.02 eV of its bottom at a point near k = (0.39, 0.31, 0.04) too.", "Two bands of one spin meet at the valence top, to within 5 meV."]}, "run_times": {"this_property": ["r²SCAN single point with band energies, 7 runs (20 atoms, 96 k-points, spin-polarised): from 1.7 min (bands at 48 k-points) to 8.2 min (bands at 320 k-points) on 16 vCPUs (Intel Xeon), summing to 35 min.", "BoltzTraP2, band interpolation and Boltzmann transport (20 atoms, 36 bands, 796 irreducible k-points): 60 s on 4 vCPUs (AMD EPYC).", "Together these used 9.5 vCPU-hours."]}}